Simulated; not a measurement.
{"material": "I-43d Bi₄Ge₃O₁₂(100) on P4/nmm BaHBr(001)", "family": "junctions of semiconductors and insulators", "design": {"substrate": "BaHBr", "film": "Bi4Ge3O12", "fit": 1}, "method": "One abrupt interface between two stoichiometric slabs in vacuum, at 0 K, with the film strained to the substrate. Indices are on the axes of each space group's standard setting. Each crystal was relaxed beforehand in r²SCAN+rVV10 in VASP. The learned potential PET-MAD ranked its faces and endings, and with D3 chose the arrangement, and but for magnetic metals and some other magnets set the film's thinning and inner displacements and each slab's far face, which DFT holds as they are. r²SCAN+rVV10 in our DFT code (PAW, 480 eV, dipole correction) relaxed up to 6 Å on each side of the interface, and the same atoms of each slab alone, for up to three pairs of endings. The values are those of the pair with the highest work of separation less the cost of its two cuts, which is the potential's less what the bare slabs gain in DFT. Band edges are those of the unstrained bulk crystals in HSE06, plus any spin–orbit shift, lined up by the atoms' potentials in each slab's middle, and followed to the interface along any field there. The spin–orbit shifts of Bi₄Ge₃O₁₂ are HSE06's own, on that build. They're how far the whole zone's edges move, against the mean potential, when the coupling is turned on. The spin–orbit shifts of BaHBr are from r²SCAN in VASP.", "check_against_measurements": {"summary": "The valence offsets were compared with published measurements on 103 pairs, whatever face was measured, and the conduction offsets on 40, many of them derived from measured gaps. They were 0.91 and 0.93 eV off (root mean square). Half of the valence offsets were within 0.38 eV, but 19 missed by over 1 eV, and the worst by 3.9 eV. Sorted afterwards, those with a face that is said to be made neutral by a partly filled plane, or with a warning of a field, did no better than predicting no change, and those with a gap of over 6 eV were about 1.2 eV off. The work and the dipole are unchecked. About a fifth of the library was added after this comparison: most of its magnets, ordered alloys and semimetals, every crystal of over 24 atoms, and those with Pr, Nd or a noble gas.", "properties": {"valence offset": {"bar": "missed, with a mean error in a change of 0.92 eV, against a bar of 0.35 and 1.76 for predicting no change", "least_change_taken_as_resolved": "0.95 eV"}, "conduction offset": {"bar": "missed, with a mean error in a change of 0.70 eV, against a bar of 0.35 and 1.42 for predicting no change", "least_change_taken_as_resolved": "0.95 eV"}}}, "warnings": ["Only those faces of Bi₄Ge₃O₁₂ that have small cells were tried, so it may have one of lower energy.", "Nothing tests how far the two crystals would react in time, or whether this interface could be grown. Other faces, endings or oxygen contents can give very different values."], "caution": "Some of these results are doubtful; see the notes after them.", "substrate": {"formula": "BaHBr", "space_group": "P4/nmm", "lattice_lengths_A": [4.518, 4.518, 7.338], "face": "(001)", "cells_in_the_ending": 1, "outer_planes_before_relaxing": "Br, Ba at 1.1 Å, H₂ at 2.5 Å", "on_the_relaxed_bare_face": "each element's outermost atom lies at a depth of 0.0 Å for Br, 1.2 Å for Ba and 2.6 Å for H", "hse06_gap_eV": 4.08, "r2scan_rvv10_gap_without_spin_orbit_coupling_eV": 3.44, "spin_orbit_coupling_included": true, "bare_ionisation_energy_eV": 6.38, "bare_electron_affinity_eV": 2.3}, "film": {"formula": "Bi4Ge3O12", "space_group": "I-43d", "lattice_lengths_A": [10.468, 10.468, 10.468], "face": "(100)", "cells_in_the_ending": 1, "outer_planes_before_relaxing": "O, Ge at 1.3 Å, O₂ at 1.7 Å, Bi₂O₂ at 2.1 Å (the cut goes through a plane of GeO₄, and leaves it partly filled, with O)", "on_the_relaxed_bare_face": "each element's outermost atom lies at a depth of 0.0 Å for O, 0.5 Å for Ge and 1.0 Å for Bi", "note": "The lattice lengths are the unstrained crystal's, and the bare levels the strained film's.", "hse06_gap_eV": 4.44, "r2scan_rvv10_gap_without_spin_orbit_coupling_eV": 4.15, "spin_orbit_coupling_included": true, "bare_ionisation_energy_eV": 7.96, "bare_electron_affinity_eV": 3.52}, "fit": "1 cell of Bi₄Ge₃O₁₂(100) on 5 of BaHBr(001), with [001] along [120], in 102.1 Å² and 223 atoms; the film is strained by −3.5% and −3.5% in the plane and +2.1% along its normal", "values": {"valence_offset_eV": -1.36, "conduction_offset_eV": -1.0, "work_of_separation_J_per_m2": 0.48, "shortest_distance_across_A": 2.58, "interface_dipole_eV": 0.22, "alignment": "staggered (type II), with the lower conduction edge in Bi₄Ge₃O₁₂ and the higher valence edge in BaHBr"}, "standard_errors": {}, "definitions": {"valence_offset_eV": "The film's valence edge less the substrate's.", "conduction_offset_eV": "The film's conduction edge less the substrate's.", "work_of_separation_J_per_m2": "The energy to part the interface into two relaxed slabs, with the film still strained.", "shortest_distance_across_A": "The shortest distance between an atom of the substrate and one of the film.", "interface_dipole_eV": "How far joining raises the film's levels against the substrate's, from where a common vacuum level puts them."}, "search": ["the learned potential PET-MAD, with D3's dispersion, relaxed 32 placings, and has a work of separation of 0.57 J/m² for this one", "BaHBr ends, before relaxing and in one cell of its face, in Br, Ba at 1.1 Å, H₂ at 2.5 Å", "Bi₄Ge₃O₁₂ ends, before relaxing and in one cell of its face, in O, Ge at 1.3 Å, O₂ at 1.7 Å, Bi₂O₂ at 2.1 Å (the cut goes through a plane of GeO₄, and leaves it partly filled, with O)"], "other_endings": [], "bonding": "shortest distance across 2.58 Å (O–Ba, the film's atom first); contacts within 1.17 times their covalent radii and 0.7 Å of both atoms' shortest: O–Ba 2.9 per nm² at 2.58–2.79 Å, Bi–Br 1.0 per nm² at 3.08 Å", "structure": {"cell_A": [[4.518, 9.036, 0.0], [-9.036, 4.518, 0.0], [0.0, 0.0, 56.0]], "symbols": "Br Ba H H Ba Br Br Ba H H Ba Br Br Ba H H Ba Br Br Ba H H Ba Br Br Ba H H Ba Br Br Ba H H Ba Br Br Ba H H Ba Br Br Ba H H Ba Br Br Ba H H Ba Br Br Ba H H Ba Br Br Ba H H Ba Br Br Ba H H Ba Br Br Ba H H Ba Br Br Ba H H Ba Br Br Ba H H Ba Br O Ge O O O O Bi Bi Ge O O O Bi Bi O O O O Ge Ge O O O O Bi Bi Ge O O O O Bi Bi O O O O Ge Ge O O O O Bi Bi Ge O O O O Bi Bi O O O O Ge Ge O O O O Bi Bi Ge O O O O Bi Bi O O O O Ge Ge O O O O Bi Bi Ge O O O O Bi Bi O O O O Ge Ge O O O O Bi Bi Ge O O O O Bi Bi O O O O Ge Ge O O O O Bi Bi Ge O O O Bi Bi O O O O Ge O", "substrate_atoms": 90, "positions_from_the_learned_potential_A": [[-2.26, 4.52, 7.25], [-4.52, 6.78, 8.43], [-4.52, 4.52, 9.84], [-2.26, 6.78, 9.84], [-2.26, 4.52, 11.26], [-4.52, 6.78, 12.34], [-2.26, 4.52, 14.63], [-4.52, 6.78, 15.73], [-4.52, 4.52, 17.16], [-2.26, 6.78, 17.16], [-2.26, 4.52, 18.58], [-4.52, 6.78, 19.68], [-2.26, 4.52, 21.97], [-4.53, 6.77, 23.17], [-4.54, 4.52, 24.51], [-2.24, 6.77, 24.47], [-2.25, 4.52, 25.96], [-4.62, 6.87, 26.71], [-2.26, 9.04, 7.25], [-4.52, 11.3, 8.43], [-4.52, 9.04, 9.84], [-2.26, 11.29, 9.84], [-2.26, 9.04, 11.26], [-4.52, 11.29, 12.34], [-2.26, 9.04, 14.63], [-4.52, 11.29, 15.73], [-4.52, 9.04, 17.16], [-2.26, 11.29, 17.16], [-2.26, 9.04, 18.58], [-4.52, 11.29, 19.68], [-2.26, 9.04, 21.97], [-4.49, 11.31, 23.14], [-4.54, 9.07, 24.46], [-2.27, 11.3, 24.54], [-2.23, 8.98, 25.95], [-4.56, 11.26, 26.94], [-6.78, 4.52, 7.25], [0.0, 2.26, 8.43], [-4.52, 13.55, 9.84], [-6.78, 6.78, 9.84], [-6.78, 4.52, 11.26], [-0.0, 2.26, 12.34], [-6.78, 4.52, 14.63], [-0.0, 2.26, 15.73], [0.0, 0.0, 17.16], [-6.78, 6.78, 17.16], [-6.78, 4.52, 18.58], [-0.0, 2.26, 19.68], [-6.78, 4.52, 21.97], [-0.01, 2.24, 23.07], [-0.01, 0.03, 24.56], [-6.86, 6.77, 24.5], [-6.76, 4.56, 26.12], [-0.0, 2.25, 27.32], [2.26, 4.52, 7.25], [0.0, 6.78, 8.43], [0.0, 4.52, 9.84], [2.25, 6.78, 9.84], [2.25, 4.52, 11.26], [-0.0, 6.78, 12.34], [2.26, 4.52, 14.63], [-0.0, 6.78, 15.73], [-0.0, 4.52, 17.16], [2.26, 6.78, 17.16], [2.26, 4.52, 18.58], [-0.0, 6.78, 19.68], [2.26, 4.52, 21.97], [0.0, 6.78, 23.13], [0.0, 4.46, 24.47], [2.28, 6.8, 24.47], [2.21, 4.52, 25.85], [0.14, 6.78, 26.87], [2.26, 9.04, 7.25], [-4.52, 2.26, 8.43], [0.0, 9.04, 9.84], [-2.26, 2.26, 9.84], [2.25, 9.04, 11.26], [0.0, 11.29, 12.34], [2.26, 9.04, 14.63], [0.0, 11.29, 15.73], [-0.0, 9.04, 17.16], [-2.26, 2.26, 17.16], [2.26, 9.04, 18.58], [0.0, 11.29, 19.68], [2.26, 9.04, 21.97], [-4.53, 2.28, 23.17], [0.05, 9.03, 24.48], [-2.22, 2.22, 24.52], [2.27, 9.06, 25.97], [0.02, 11.26, 26.89], [-0.62, 10.54, 48.75], [-0.48, 10.6, 47.11], [0.75, 9.17, 46.47], [1.23, 5.99, 46.98], [-4.41, 8.92, 46.16], [-2.01, 10.41, 46.17], [-2.54, 8.11, 46.43], [-4.17, 11.11, 46.43], [1.14, 7.46, 46.06], [-4.14, 2.7, 46.03], [-7.75, 4.01, 45.91], [-3.29, 6.2, 45.84], [-2.42, 1.71, 45.25], [0.52, 4.41, 45.37], [0.45, 2.25, 45.73], [-1.69, 3.88, 45.31], [-0.22, 7.03, 45.02], [2.73, 7.6, 45.26], [-2.65, 5.19, 44.62], [-8.16, 5.31, 44.86], [-2.45, 8.36, 44.24], [-3.96, 11.0, 44.26], [-4.12, 4.96, 43.69], [-6.72, 5.42, 43.84], [-5.29, 7.07, 43.79], [-5.56, 3.35, 43.9], [-3.18, 9.7, 43.38], [-1.57, 5.59, 43.28], [-0.38, 0.5, 43.61], [-3.53, 2.32, 43.41], [1.81, 3.7, 43.46], [3.24, 7.53, 43.13], [-0.61, 7.51, 42.94], [1.5, 8.85, 43.02], [1.17, 6.22, 42.77], [-4.41, 8.9, 42.43], [-1.92, 10.49, 42.46], [1.37, 4.66, 42.04], [1.34, 10.29, 42.05], [-5.55, 6.64, 41.67], [-5.27, 3.72, 41.67], [-1.81, 2.0, 41.29], [0.02, 3.84, 41.28], [0.3, 1.42, 41.18], [-2.08, 4.42, 41.18], [-5.41, 5.18, 40.72], [2.46, 4.94, 40.72], [0.27, 9.94, 40.72], [-1.14, 6.35, 40.72], [3.87, 8.54, 40.72], [-4.65, 8.51, 40.26], [-1.65, 10.89, 40.26], [-2.23, 8.79, 40.15], [-4.07, 10.61, 40.16], [-6.88, 5.04, 39.77], [-3.95, 5.32, 39.77], [-4.85, 11.97, 39.39], [-1.46, 7.43, 39.38], [-0.08, 1.71, 39.01], [-1.71, 4.14, 39.0], [2.65, 7.23, 38.6], [0.08, 7.65, 38.6], [1.42, 9.35, 38.5], [1.31, 5.53, 38.5], [-0.89, 2.92, 38.05], [-3.82, 12.4, 38.03], [-2.48, 6.99, 38.03], [-5.85, 9.03, 38.06], [-0.45, 10.36, 38.06], [-3.5, 5.12, 37.6], [-7.32, 5.24, 37.6], [-5.2, 6.47, 37.5], [-5.62, 3.89, 37.5], [-2.1, 2.1, 37.09], [0.32, 3.74, 37.09], [-0.88, 11.39, 36.71], [-5.42, 8.0, 36.71], [1.22, 8.9, 36.32], [1.51, 5.98, 36.32], [-4.06, 8.78, 35.94], [-2.24, 10.62, 35.94], [-1.96, 8.2, 35.83], [-4.34, 11.2, 35.83], [1.36, 7.44, 35.38], [-4.31, 2.68, 35.38], [-6.51, 7.69, 35.37], [-7.92, 4.09, 35.38], [-2.91, 6.28, 35.38], [-2.39, 1.73, 34.92], [0.61, 4.11, 34.92], [0.03, 2.01, 34.81], [-1.82, 3.84, 34.82], [-0.09, 7.3, 34.43], [2.84, 7.65, 34.42], [-2.54, 5.22, 34.06], [-8.16, 5.2, 34.07], [-2.41, 8.45, 33.66], [-4.01, 10.92, 33.61], [-4.01, 5.03, 33.14], [-6.53, 5.4, 33.55], [-5.36, 7.16, 33.17], [-5.32, 3.31, 33.21], [-3.11, 9.73, 32.69], [-1.42, 5.55, 32.75], [0.01, 0.34, 32.53], [-3.4, 2.43, 32.59], [-7.09, 8.37, 32.85], [3.29, 7.41, 32.29], [-0.52, 7.56, 32.23], [1.58, 8.82, 32.13], [1.2, 6.24, 32.07], [-4.25, 8.83, 31.68], [-1.74, 10.45, 31.87], [1.45, 4.65, 31.37], [1.35, 10.31, 31.26], [-6.39, 6.53, 31.07], [-5.28, 3.88, 30.97], [-1.72, 1.82, 30.44], [0.07, 3.63, 30.88], [0.41, 1.45, 30.51], [-2.04, 4.38, 30.78], [-5.44, 5.44, 30.06], [2.36, 4.95, 29.95], [0.17, 10.14, 30.03], [-1.17, 6.36, 30.31], [-4.57, 9.39, 29.61], [-1.66, 11.28, 29.8], [-2.42, 8.3, 28.55], [-3.97, 11.27, 30.34], [-6.37, 4.82, 28.75], [-3.9, 6.3, 30.1], [-2.4, 6.66, 29.05], [-2.3, 5.01, 28.44]], "relaxed_positions_A": [[-2.26, 4.52, 7.25], [-4.52, 6.78, 8.43], [-4.52, 4.52, 9.84], [-2.26, 6.78, 9.84], [-2.26, 4.52, 11.26], [-4.52, 6.78, 12.34], [-2.26, 4.52, 14.63], [-4.52, 6.78, 15.73], [-4.52, 4.52, 17.16], [-2.26, 6.78, 17.16], [-2.26, 4.52, 18.58], [-4.52, 6.78, 19.68], [-2.26, 4.52, 21.97], [-4.53, 6.78, 23.1], [-4.54, 4.53, 24.5], [-2.25, 6.78, 24.47], [-2.25, 4.52, 25.91], [-4.62, 6.88, 26.81], [-2.26, 9.04, 7.25], [-4.52, 11.3, 8.43], [-4.52, 9.04, 9.84], [-2.26, 11.29, 9.84], [-2.26, 9.04, 11.26], [-4.52, 11.29, 12.34], [-2.26, 9.04, 14.63], [-4.52, 11.29, 15.73], [-4.52, 9.04, 17.16], [-2.26, 11.29, 17.16], [-2.26, 9.04, 18.58], [-4.52, 11.29, 19.68], [-2.26, 9.04, 21.97], [-4.49, 11.32, 23.07], [-4.53, 9.08, 24.46], [-2.27, 11.32, 24.53], [-2.22, 9.0, 25.91], [-4.54, 11.29, 27.02], [-6.78, 4.52, 7.25], [0.0, 2.26, 8.43], [-4.52, 13.55, 9.84], [-6.78, 6.78, 9.84], [-6.78, 4.52, 11.26], [0.0, 2.26, 12.34], [-6.78, 4.52, 14.63], [0.0, 2.26, 15.73], [0.0, 0.0, 17.16], [-6.78, 6.78, 17.16], [-6.78, 4.52, 18.58], [0.0, 2.26, 19.68], [-6.78, 4.52, 21.97], [-0.0, 2.24, 23.01], [0.0, 0.04, 24.57], [-6.87, 6.78, 24.51], [-6.75, 4.56, 26.06], [0.01, 2.24, 27.45], [2.26, 4.52, 7.25], [0.0, 6.78, 8.43], [0.0, 4.52, 9.84], [2.25, 6.78, 9.84], [2.25, 4.52, 11.26], [0.0, 6.78, 12.34], [2.26, 4.52, 14.63], [0.0, 6.78, 15.73], [0.0, 4.52, 17.16], [2.26, 6.78, 17.16], [2.26, 4.52, 18.58], [0.0, 6.78, 19.68], [2.26, 4.52, 21.97], [0.0, 6.78, 23.07], [0.0, 4.45, 24.48], [2.29, 6.8, 24.46], [2.22, 4.54, 25.82], [0.12, 6.79, 26.94], [2.26, 9.04, 7.25], [-4.52, 2.26, 8.43], [0.0, 9.04, 9.84], [-2.26, 2.26, 9.84], [2.25, 9.04, 11.26], [0.0, 11.29, 12.34], [2.26, 9.04, 14.63], [0.0, 11.29, 15.73], [0.0, 9.04, 17.16], [-2.26, 2.26, 17.16], [2.26, 9.04, 18.58], [0.0, 11.29, 19.68], [2.26, 9.04, 21.97], [-4.53, 2.28, 23.1], [0.04, 9.04, 24.47], [-2.2, 2.23, 24.52], [2.25, 9.05, 25.91], [0.03, 11.29, 26.94], [-0.63, 10.52, 48.72], [-0.49, 10.57, 47.08], [0.74, 9.15, 46.44], [1.22, 5.97, 46.95], [-4.42, 8.9, 46.13], [-2.01, 10.39, 46.14], [-2.55, 8.09, 46.4], [-4.18, 11.09, 46.4], [1.13, 7.44, 46.03], [-4.15, 2.68, 45.99], [-7.76, 3.99, 45.88], [-3.3, 6.18, 45.81], [-2.42, 1.69, 45.22], [0.51, 4.38, 45.34], [0.44, 2.23, 45.7], [-1.7, 3.85, 45.28], [-0.23, 7.01, 44.98], [2.73, 7.58, 45.23], [-2.66, 5.16, 44.59], [-8.17, 5.29, 44.83], [-2.45, 8.34, 44.21], [-3.97, 10.98, 44.23], [-4.13, 4.94, 43.66], [-6.73, 5.4, 43.81], [-5.3, 7.05, 43.76], [-5.57, 3.33, 43.87], [-3.19, 9.68, 43.35], [-1.58, 5.57, 43.25], [-0.39, 0.48, 43.58], [-3.54, 2.3, 43.38], [1.8, 3.68, 43.43], [3.24, 7.51, 43.1], [-0.61, 7.49, 42.91], [1.49, 8.83, 42.99], [1.17, 6.2, 42.74], [-4.42, 8.88, 42.39], [-1.93, 10.47, 42.42], [1.36, 4.64, 42.01], [1.33, 10.27, 42.01], [-5.56, 6.62, 41.64], [-5.28, 3.7, 41.64], [-1.81, 1.98, 41.25], [0.01, 3.82, 41.25], [0.29, 1.4, 41.15], [-2.09, 4.4, 41.15], [-5.42, 5.16, 40.69], [2.46, 4.92, 40.69], [0.26, 9.92, 40.68], [-1.15, 6.32, 40.69], [3.86, 8.52, 40.69], [-4.66, 8.49, 40.23], [-1.66, 10.87, 40.23], [-2.24, 8.77, 40.12], [-4.08, 10.59, 40.13], [-6.88, 5.01, 39.74], [-3.96, 5.3, 39.74], [-4.86, 11.95, 39.36], [-1.46, 7.41, 39.35], [-0.09, 1.69, 38.98], [-1.72, 4.12, 38.97], [2.64, 7.2, 38.57], [0.07, 7.63, 38.56], [1.42, 9.33, 38.47], [1.3, 5.51, 38.47], [-0.9, 2.9, 38.02], [-3.83, 12.38, 38.0], [-2.49, 6.97, 38.0], [-5.86, 9.01, 38.03], [-0.46, 10.34, 38.03], [-3.51, 5.1, 37.56], [-7.33, 5.22, 37.57], [-5.21, 6.44, 37.47], [-5.63, 3.87, 37.47], [-2.11, 2.08, 37.06], [0.32, 3.71, 37.06], [-0.89, 11.37, 36.68], [-5.43, 7.98, 36.68], [1.22, 8.88, 36.29], [1.5, 5.95, 36.29], [-4.07, 8.76, 35.91], [-2.25, 10.6, 35.9], [-1.97, 8.18, 35.8], [-4.35, 11.18, 35.8], [1.36, 7.42, 35.34], [-4.32, 2.66, 35.34], [-6.51, 7.66, 35.34], [-7.92, 4.06, 35.35], [-2.92, 6.26, 35.35], [-2.4, 1.71, 34.89], [0.6, 4.09, 34.89], [0.02, 1.99, 34.78], [-1.82, 3.81, 34.79], [-0.1, 7.29, 34.42], [2.84, 7.63, 34.41], [-2.55, 5.19, 34.02], [-8.18, 5.17, 34.02], [-2.42, 8.44, 33.66], [-4.02, 10.89, 33.61], [-4.03, 5.0, 33.12], [-6.55, 5.39, 33.52], [-5.37, 7.13, 33.09], [-5.34, 3.29, 33.17], [-3.12, 9.71, 32.68], [-1.42, 5.54, 32.73], [-0.01, 0.29, 32.5], [-3.41, 2.39, 32.61], [-7.13, 8.32, 32.83], [3.3, 7.4, 32.26], [-0.53, 7.52, 32.19], [1.58, 8.78, 32.14], [1.17, 6.2, 32.11], [-4.25, 8.82, 31.66], [-1.75, 10.44, 31.86], [1.43, 4.65, 31.36], [1.35, 10.28, 31.27], [-6.35, 6.54, 31.05], [-5.26, 3.85, 30.95], [-1.71, 1.79, 30.45], [0.08, 3.62, 30.81], [0.41, 1.46, 30.4], [-2.04, 4.36, 30.7], [-5.42, 5.42, 30.04], [2.37, 5.0, 29.97], [0.17, 10.11, 30.05], [-1.15, 6.33, 30.29], [-4.57, 9.4, 29.58], [-1.65, 11.26, 29.76], [-2.41, 8.33, 28.61], [-3.96, 11.24, 30.37], [-6.4, 4.8, 28.77], [-3.86, 6.26, 30.12], [-2.39, 6.67, 29.04], [-2.29, 5.0, 28.44]], "largest_force_eV_per_A": 0.058}, "notes_on_the_results": {"warnings": ["Bi₄Ge₃O₁₂'s bare levels, and so the dipole, are those of its partly filled plane, and may be far from a real surface's. So may the line-up, where the crystals hardly bond.", "The joined cell has rearranged, moving an atom of O in Bi₄Ge₃O₁₂ by 2.3 Å, and another search could end elsewhere.", "Alone, the slab of Bi₄Ge₃O₁₂ has rearranged, moving an atom of O by 2.5 Å, much as in the joined cell. Its bare levels are that slab's, and the work is measured against it.", "The comparison with measurements had no search of the whole zone, and took every spin–orbit shift from r²SCAN, so it doesn't test how the edges of Bi₄Ge₃O₁₂ are found here."]}, "run_times": ["structure search with the learned potential PET-MAD and D3 (223 atoms): 787 s on 16 vCPUs (AMD EPYC).", "r²SCAN+rVV10 potentials and edges of a bulk crystal in our DFT code, 2 runs (6 to 38 atoms): 4 to 28 s each on 16 vCPUs (AMD EPYC).", "HSE06 band edges of a bulk crystal in our DFT code (6 atoms): 5 s on 16 vCPUs (AMD EPYC).", "HSE06 band edges of a bulk crystal in our DFT code (38 atoms): 45 s on 60 vCPUs (AMD EPYC).", "r²SCAN+rVV10 relaxation of a slab in our DFT code, 3 runs (90 to 223 atoms): 27 to 734 s each on 16 vCPUs (AMD EPYC).", "r²SCAN+rVV10 single point of a slab in our DFT code, 3 runs (90 to 223 atoms): 26 to 219 s each on 16 vCPUs (AMD EPYC, Intel Xeon).", "HSE06 band edges of BaHBr, at listed points and over the zone, in our DFT code (6 atoms): 10 s on 16 vCPUs (AMD EPYC).", "HSE06 band edges of Bi₄Ge₃O₁₂, at listed points and over the zone, in our DFT code (38 atoms): 43 s on 16 vCPUs (AMD EPYC).", "HSE06 band edges of Bi₄Ge₃O₁₂ over the zone, without and with spin–orbit coupling, each started from r²SCAN, in our DFT code (38 atoms): 4,048 s on 16 vCPUs (Intel Xeon)."]}